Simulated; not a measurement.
{"series": "H at the (11-22)[1-100] symmetric tilt boundary of hcp metals", "what_changes": "the host", "about": "These values are gathered from the members' own records, and the series may have further members that aren't given here. A pair of members is compared in the methods that have both. The methods disagree on it if two put it in opposite orders, each by more than any stated margin, and it's otherwise too close to tell if one is within that margin. Signs are counted likewise. A percentage is null where the mean size is within the margin. Agreement between methods doesn't show that they're right.", "quantities": [{"quantity": "segregation energy, in eV: the guest's lowest form at the boundary less its lowest in the bulk, so negative where it's bound", "methods_and_checks": [{"for": ["Co"], "about": "In our tests on 14 cases in metals, twice the area moved the lowest segregation energy by 0.04 eV on average (6% of the mean size, and at most 0.20 eV), and the change in the work of separation by 0.05 eV on average (5% of the mean size, and at most 0.39 eV). Harder searches on other potentials found a form over 0.05 eV lower, in the bulk or at the boundary, in none of 40 random cases, and on the faces in 1 of 40. This sort missed its lab check, of segregation energies in metals. Differences between guests' enthalpies in one metal were off by 0.43 eV, or 139% of their measured size. The median of three of our higher-energy boundaries stood for a polycrystal. Ours is the lowest site's energy at 0 K, while a measurement is made hot, and averages over many sites."}, {"for": ["Ru"], "about": "r²SCAN relaxations, from a learned potential's search, with the other methods as single points on those structures, scaled to their own lattices. They're at 0 K, with one guest in a small periodic cell. In our tests on 14 cases in metals, twice the area moved the lowest segregation energy by 0.04 eV on average (6% of the mean size, and at most 0.20 eV), and the change in the work of separation by 0.05 eV on average (5% of the mean size, and at most 0.39 eV). Harder searches on other potentials found a form over 0.05 eV lower, in the bulk or at the boundary, in none of 40 random cases, and on the faces in 1 of 40. This sort missed its lab check, of segregation energies in metals. Differences between guests' enthalpies in one metal were off by 0.43 eV, or 139% of their measured size. The median of three of our higher-energy boundaries stood for a polycrystal. Ours is the lowest site's energy at 0 K, while a measurement is made hot, and averages over many sites."}], "members": [{"member": "Co"}, {"member": "Ru", "r²SCAN": -0.1, "PBEsol": -0.13, "RPBE": -0.1}]}, {"quantity": "change in the ideal work of separation, in eV for each guest, when the boundary is parted into two free faces, with the guest in its lowest form on or just under either face", "methods_and_checks": [{"for": ["Co"], "about": "In our tests on 14 cases in metals, twice the area moved the lowest segregation energy by 0.04 eV on average (6% of the mean size, and at most 0.20 eV), and the change in the work of separation by 0.05 eV on average (5% of the mean size, and at most 0.39 eV). Harder searches on other potentials found a form over 0.05 eV lower, in the bulk or at the boundary, in none of 40 random cases, and on the faces in 1 of 40. This sort passed its lab check, of the sign of a guest's effect on cohesion in metals. Most of those measurements are loose, and the size of the change is unchecked."}, {"for": ["Ru"], "about": "r²SCAN relaxations, from a learned potential's search, with the other methods as single points on those structures, scaled to their own lattices. They're at 0 K, with one guest in a small periodic cell. In our tests on 14 cases in metals, twice the area moved the lowest segregation energy by 0.04 eV on average (6% of the mean size, and at most 0.20 eV), and the change in the work of separation by 0.05 eV on average (5% of the mean size, and at most 0.39 eV). Harder searches on other potentials found a form over 0.05 eV lower, in the bulk or at the boundary, in none of 40 random cases, and on the faces in 1 of 40. This sort passed its lab check, of the sign of a guest's effect on cohesion in metals. Most of those measurements are loose, and the size of the change is unchecked."}], "members": [{"member": "Co"}, {"member": "Ru", "note": "In r²SCAN, on the faces, the cell without the guest is magnetic, which may be an artefact.", "r²SCAN": -0.91, "PBEsol": -0.78, "RPBE": -0.84}]}]}